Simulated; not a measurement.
{"series": "Adsorption of compounds of Al on 4H-SiC(000-1), with one H on each top C atom", "what_changes": "the ligands", "about": "These values are gathered from the members' own records, and the series may have further members that aren't given here. A pair of members is compared in the methods that have both. The methods disagree on it if two put it in opposite orders, each by more than any stated margin, and it's otherwise too close to tell if one is within that margin. Signs are counted likewise. A percentage is null where the mean size is within the margin. Agreement between methods doesn't show that they're right.", "quantities": [{"quantity": "adsorption energy, in eV", "methods_and_checks": ["Plane-wave PAW DFT, with one adsorbate in a periodic slab's cell. A learned potential proposed the poses, r²SCAN+rVV10 relaxed the best, and the other functionals took its lowest structure, which they relaxed again on metals and left as it was elsewhere, so another form may be lower in them. Each value is for the lowest structure found in which the adsorbate stays whole, counted from the clean slab and the free adsorbate, and is negative for binding. A member that reacted in every start, or in effect in its lowest structure, is missing. Reactions weren't searched for and no barrier was calculated, so a member with no remark on a lower product may be only metastable too. Members can also differ in their cell, as each one's coverage shows, and unlike surfaces in their slab's thickness and in how fully they're ended."], "members": [{"member": "AlCl3", "note": "1.0 per nm²; Al partly bonded to the surface's H at 2.14 Å; counted from the monomer, though its vapour can be largely dimers; its class is unchecked against measurements", "r²SCAN+rVV10": -0.47, "rev-vdW-DF2": -0.45, "RPBE-D3": -0.53, "HSE06-D3": -0.67, "ωB97M-V": -0.52}, {"member": "AlMe2Cl", "note": "1.0 per nm²; no bond to the surface; counted from the monomer, though its vapour can be largely dimers; its class is unchecked against measurements", "r²SCAN+rVV10": -0.44, "rev-vdW-DF2": -0.42, "RPBE-D3": -0.51, "HSE06-D3": -0.6, "ωB97M-V": -0.53}, {"member": "AlMe3", "note": "1.0 per nm²; no bond to the surface; counted from the monomer, though its vapour can be largely dimers; its class is unchecked against measurements", "r²SCAN+rVV10": -0.45, "rev-vdW-DF2": -0.42, "RPBE-D3": -0.52, "HSE06-D3": -0.59, "ωB97M-V": -0.54}], "agreement": {"margin": 0.05, "all methods": {"on_each_member's_sign": {"agree": 3, "disagree": 0}, "on_each_pair's_order": {"agree": 0, "disagree": 0, "too_close_to_tell": 3}}, "rev-vdW-DF2 against r²SCAN+rVV10": {"on_each_member's_sign": {"agree": 3, "disagree": 0}, "on_each_pair's_order": {"agree": 0, "disagree": 0, "too_close_to_tell": 3}, "mean_difference": 0.0233, "mean_absolute_difference_as_percent_of_the_mean_size": 5.1, "mean_absolute_difference_in_changes_between_members_as_percent_of_their_mean_size": null}, "RPBE-D3 against r²SCAN+rVV10": {"on_each_member's_sign": {"agree": 3, "disagree": 0}, "on_each_pair's_order": {"agree": 0, "disagree": 0, "too_close_to_tell": 3}, "mean_difference": -0.0667, "mean_absolute_difference_as_percent_of_the_mean_size": 14.7, "mean_absolute_difference_in_changes_between_members_as_percent_of_their_mean_size": null}, "HSE06-D3 against r²SCAN+rVV10": {"on_each_member's_sign": {"agree": 3, "disagree": 0}, "on_each_pair's_order": {"agree": 0, "disagree": 0, "too_close_to_tell": 3}, "mean_difference": -0.167, "mean_absolute_difference_as_percent_of_the_mean_size": 36.8, "mean_absolute_difference_in_changes_between_members_as_percent_of_their_mean_size": null}, "ωB97M-V against r²SCAN+rVV10": {"on_each_member's_sign": {"agree": 3, "disagree": 0}, "on_each_pair's_order": {"agree": 0, "disagree": 0, "too_close_to_tell": 3}, "mean_difference": -0.0767, "mean_absolute_difference_as_percent_of_the_mean_size": 16.9, "mean_absolute_difference_in_changes_between_members_as_percent_of_their_mean_size": null}}}]}